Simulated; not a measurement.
{"subject": "Segregation of Mo to the Σ9 (114)[1-10] symmetric tilt boundary of Ir (fcc)", "series": ["Guests at the Σ9 (114)[1-10] symmetric tilt boundary of Ir (fcc), in which the guest changes", "Mo at the grain boundaries of Ir (fcc), in which the boundary changes", "Mo at the Σ9 (114)[1-10] symmetric tilt boundary of fcc metals, in which the host changes"], "method": "Plane-wave PAW r²SCAN, at a cutoff of 570 eV, with no spin–orbit coupling, zero-point energy or entropy. The periodic cell has 200 sites and one guest for every 1.25 nm² of the boundary, 10.9 Å from its images. Its size is fixed, and its second boundary, whose atoms are held, is 11.6 Å away. The learned potential PET-MAD proposed forms at the boundary from 31 starts. r²SCAN relaxed 7 of those forms, mostly the likeliest to be lowest. The perfect crystal, in a cell of 108 sites, was searched likewise. The starts had the guest both on sites and in holes, and an atom that it replaces goes to the perfect crystal. A guest beside a vacancy wasn't tried, and a large one may lie lower there. Relaxations ran to 0.015 eV/Å, looser than the program's default, on 4 k-points with a Gaussian smearing of 0.25 eV. Each energy is a single point on 21 k-points, at a smearing of 0.15 eV, with a search for lower electronic states, extrapolated to no smearing. In those the program solves a few k-points and interpolates to the rest, which isn't its default, and the search's trials take a coarser mesh. The other cells' meshes are about as dense. The other methods are such single points on r²SCAN's lowest structures, scaled to their own volume of Ir: PBEsol (330 eV, lengths × 0.9959) and RPBE (330 eV, lengths × 1.011). Neighbours are an element's atoms up to 1.25 times as far as its nearest. A segregation energy is a form's energy less that of the guest's lowest form in the perfect crystal, so a negative one means that the boundary binds it. Whether the guest would dissolve or precipitate isn't tested.", "known_errors": "In our tests on 14 cases in metals, twice the area moved the lowest segregation energy by 0.04 eV on average (6% of the mean size, and at most 0.20 eV), and the change in the work of separation by 0.05 eV on average (5% of the mean size, and at most 0.39 eV). Harder searches on other potentials found a form over 0.05 eV lower, in the bulk or at the boundary, in none of 40 random cases, and on the faces in 1 of 40.", "lab_check": "This sort missed its lab check, of segregation energies in metals. Differences between guests' enthalpies in one metal were off by 0.43 eV, or 139% of their measured size. The median of three of our higher-energy boundaries stood for a polycrystal. Ours is the lowest site's energy at 0 K, while a measurement is made hot, and averages over many sites.", "clean_boundary": {"method": "r²SCAN", "crystal": "fcc", "sigma": 9, "disorientation_deg": 38.94, "energy_J_m2": 1.63, "excess_volume_A": 0.31, "work_of_separation_J_m2": 4.76, "roomiest_hole_radius_A": 2.07, "roomiest_hole_radius_in_the_bulk_A": 1.92, "repeat_in_coincidence_cells": 1, "found_by": "A search of 18,417 trials on interatomic potentials, ranked by the learned PET-MAD, varied the grains' slide, the boundary's number of atoms and its repeat, at the crystal's composition. r²SCAN relaxed the lowest candidates, and this is the lowest of those that ended soundly, or the simplest that ties with it. Another form lies within 3% of its energy."}, "in_the_perfect_crystal": [{"form": "in place of Ir", "r²SCAN": {"site_without_the_guest": {"neighbours": "12 Ir at a mean 2.72 Å", "Voronoi_volume_A3": 14.2}, "guest_to_neighbours_A": {"Ir": [2.7, 2.7, 2.7, 2.7, 2.7, 2.7, 2.7, 2.7, 2.7, 2.7, 2.7, 2.7]}, "guest_Voronoi_volume_A3": 14.0, "largest_move_of_the_host_A": 0.03, "guest_Bader_charge_e": 1.23}}], "at_the_boundary": [{"form": "in place of Ir, 0.9 Å from the plane", "such_places_per_nm2": 3.19, "r²SCAN": {"site_without_the_guest": {"neighbours": "10 Ir at a mean 2.71 Å", "Voronoi_volume_A3": 15.4}, "guest_to_neighbours_A": {"Ir": [2.67, 2.67, 2.68, 2.68, 2.72, 2.72, 2.74, 2.74, 2.77, 2.77, 3.08, 3.08]}, "guest_Voronoi_volume_A3": 15.0, "largest_move_of_the_host_A": 0.17, "guest_Bader_charge_e": 1.23, "segregation_energy_eV": -0.34}}, {"form": "in place of Ir, 0.8 Å from the plane", "such_places_per_nm2": 3.19, "r²SCAN": {"site_without_the_guest": {"neighbours": "11 Ir at a mean 2.76 Å", "Voronoi_volume_A3": 15.6}, "guest_to_neighbours_A": {"Ir": [2.63, 2.64, 2.64, 2.69, 2.7, 2.71, 2.71, 2.79, 2.79, 2.89, 3.01]}, "guest_Voronoi_volume_A3": 15.4, "largest_move_of_the_host_A": 0.04, "guest_Bader_charge_e": 1.23, "segregation_energy_eV": -0.13}}, {"form": "in place of Ir, 2.2 Å from the plane (the roomiest site)", "such_places_per_nm2": 3.19, "r²SCAN": {"site_without_the_guest": {"neighbours": "11 Ir at a mean 2.76 Å", "Voronoi_volume_A3": 15.8}, "guest_to_neighbours_A": {"Ir": [2.7, 2.7, 2.7, 2.73, 2.73, 2.76, 2.76, 2.78, 2.79, 2.79, 2.93]}, "guest_Voronoi_volume_A3": 15.7, "largest_move_of_the_host_A": 0.09, "guest_Bader_charge_e": 1.23, "segregation_energy_eV": -0.12}}, {"form": "in place of Ir, 3.1 Å from the plane", "such_places_per_nm2": 3.19, "r²SCAN": {"site_without_the_guest": {"neighbours": "12 Ir at a mean 2.72 Å", "Voronoi_volume_A3": 14.3}, "guest_to_neighbours_A": {"Ir": [2.67, 2.68, 2.68, 2.69, 2.69, 2.7, 2.7, 2.74, 2.74, 2.74, 2.75, 2.75]}, "guest_Voronoi_volume_A3": 14.1, "largest_move_of_the_host_A": 0.05, "guest_Bader_charge_e": 1.23, "segregation_energy_eV": -0.06}}, {"form": "in place of Ir, 1.8 Å from the plane", "such_places_per_nm2": 3.19, "r²SCAN": {"site_without_the_guest": {"neighbours": "12 Ir at a mean 2.79 Å", "Voronoi_volume_A3": 15.4}, "guest_to_neighbours_A": {"Ir": [2.72, 2.72, 2.72, 2.72, 2.73, 2.75, 2.75, 2.78, 2.79, 2.82, 2.82, 2.88]}, "guest_Voronoi_volume_A3": 15.0, "largest_move_of_the_host_A": 0.13, "guest_Bader_charge_e": 1.2, "segregation_energy_eV": 0.01}}, {"form": "in place of Ir, 2.9 Å from the plane", "such_places_per_nm2": 3.19, "r²SCAN": {"site_without_the_guest": {"neighbours": "12 Ir at a mean 2.75 Å", "Voronoi_volume_A3": 14.7}, "guest_to_neighbours_A": {"Ir": [2.68, 2.68, 2.7, 2.7, 2.71, 2.71, 2.73, 2.73, 2.75, 2.75, 2.76, 2.89]}, "guest_Voronoi_volume_A3": 14.4, "largest_move_of_the_host_A": 0.06, "guest_Bader_charge_e": 1.24, "segregation_energy_eV": 0.03}}, {"form": "in place of Ir, 3.7 Å from the plane (the tightest site)", "such_places_per_nm2": 3.19, "r²SCAN": {"site_without_the_guest": {"neighbours": "12 Ir at a mean 2.71 Å", "Voronoi_volume_A3": 14.1}, "guest_to_neighbours_A": {"Ir": [2.62, 2.62, 2.62, 2.69, 2.7, 2.7, 2.73, 2.73, 2.74, 2.75, 2.77, 2.77]}, "guest_Voronoi_volume_A3": 13.9, "largest_move_of_the_host_A": 0.05, "guest_Bader_charge_e": 1.21, "segregation_energy_eV": 0.18}}], "lowest_form": {"segregation_energy_eV": {"r²SCAN": -0.34, "PBEsol": -0.41, "RPBE": -0.33}, "agreement": "The methods agree on the sign. In r²SCAN, PBEsol and RPBE the boundary binds the guest. They span 0.08 eV, or 20% of the largest."}, "cohesion": {"method": "The cell is parted at the weakest cut that was found for the clean boundary (others may be as weak) by 13 Å of vacuum, with a dipole correction, and relaxed. The change in the work of separation is the guest's energy on the faces less that in its lowest form at the boundary (Rice and Wang's measure), so a positive one strengthens it and a negative one embrittles it. This is ideal brittle parting, with no plasticity, and it matters only as far as the guest gathers there. r²SCAN relaxed 4 of the potential's forms on the faces.", "lab_check": "This sort passed its lab check, of the sign of a guest's effect on cohesion in metals. Most of those measurements are loose, and the size of the change is unchecked.", "doubts": ["Some of these results are doubtful; see the notes after them."], "with_the_guest_in_its_lowest_form_on_or_just_under_either_face": {"form": "in place of Ir, 2.1 Å beneath the outermost plane of a face", "r²SCAN": {"site_without_the_guest": {"neighbours": "11 Ir at a mean 2.66 Å", "Voronoi_volume_A3": 13.9}, "guest_to_neighbours_A": {"Ir": [2.55, 2.55, 2.58, 2.65, 2.67, 2.67, 2.67, 2.7, 2.7, 2.71, 2.71]}, "guest_Voronoi_volume_A3": 13.8, "largest_move_of_the_host_A": 0.05, "guest_Bader_charge_e": 1.31, "change_in_work_function_eV": -0.05, "segregation_energy_eV": -0.38}, "change_in_work_of_separation_eV_per_guest": {"r²SCAN": -0.03, "PBEsol": 0.06, "RPBE": -0.03}, "at_this_coverage": {"r²SCAN": {"J_m2": 0.0, "percent_of_the_clean_work": -0.1}}, "agreement": "In PBEsol it raises the work of separation of the boundary. In r²SCAN and RPBE the value is within 0.05 eV of zero. They span 0.09 eV, or 150% of the largest."}, "with_the_guest_left_where_that_cut_finds_it": {"form": "in place of Ir, 1.1 Å beneath the outermost plane of a face, though open to the vacuum", "r²SCAN": {"site_without_the_guest": {"neighbours": "9 Ir at a mean 2.72 Å"}, "guest_to_neighbours_A": {"Ir": [2.6, 2.62, 2.62, 2.73, 2.73, 2.73, 2.73, 2.77, 2.78]}, "largest_move_of_the_host_A": 0.06, "guest_Bader_charge_e": 1.13, "change_in_work_function_eV": -0.05, "segregation_energy_eV": 0.35}, "change_in_work_of_separation_eV_per_guest": {"r²SCAN": 0.7, "PBEsol": 0.75, "RPBE": 0.71}, "at_this_coverage": {"r²SCAN": {"J_m2": 0.09, "percent_of_the_clean_work": 1.9}}, "agreement": "The methods agree on the sign. In r²SCAN, PBEsol and RPBE it raises the work of this parting, which isn't the easiest. They span 0.05 eV, or 7% of the largest."}, "notes_on_the_results": {"doubts": ["The parted cell's thin grains or its second boundary changed as it relaxed. "]}}, "structure": {"about": "The lowest form at the boundary, relaxed in r²SCAN, in Å, from the guest outwards. The boundary is normal to z.", "cell": [[10.875, 0.0, 0.0], [5.438, 11.535, 0.0], [0.0, 0.0, 23.283]], "atoms": "Mo 0.00 0.00 0.00; Ir 0.00 -0.46 2.63; Ir 0.00 -2.46 -1.05; Ir -1.36 1.71 1.55; Ir 1.37 1.71 1.55; Ir 1.35 -0.52 -2.31; Ir -1.35 -0.52 -2.31; Ir -2.73 0.09 -0.06; Ir 2.73 0.08 -0.06; Ir 1.34 2.02 -1.33; Ir -1.34 2.02 -1.34; Ir 1.35 -2.45 1.29; Ir -1.36 -2.45 1.30; Ir 2.72 -2.46 -1.06; Ir -2.72 -2.46 -1.06; Ir 2.72 -0.50 2.65; Ir -2.72 -0.50 2.65; Ir 0.00 1.39 -3.68; Ir 0.00 4.01 1.31; Ir 1.36 1.28 4.20; Ir -1.36 1.28 4.20; Ir 0.00 -4.68 0.35; Ir 4.08 1.74 1.55; Ir -4.08 1.74 1.55; Ir 4.07 -0.52 -2.33; Ir -4.08 -0.52 -2.33; Ir 1.35 -3.05 -3.36; Ir -1.36 -3.05 -3.36; Ir -4.07 2.04 -1.37; Ir 4.07 2.04 -1.37; Ir 0.00 -1.13 -4.63; Ir 2.71 1.40 -3.68; Ir -2.71 1.40 -3.68; Ir 0.00 -3.20 3.64; Ir 0.00 3.90 -2.91; Ir 1.36 4.70 -0.81; Ir -1.36 4.70 -0.81; Ir 4.08 -2.52 1.33; Ir -4.08 -2.52 1.33; Ir 2.71 4.03 1.31; Ir -2.72 4.03 1.31; Ir 1.36 -1.30 4.99; Ir -1.36 -1.30 4.99; Ir 1.36 3.82 3.53; Ir -1.36 3.82 3.53; Ir 2.71 -4.68 0.36; Ir -2.72 -4.68 0.35; Ir 5.44 0.08 -0.05; Ir 0.00 -5.03 -2.21; Ir 2.73 -1.13 -4.65; Ir -2.73 -1.13 -4.65; Ir 2.71 -3.20 3.65; Ir -2.71 -3.20 3.65; Ir 2.73 3.94 -2.94; Ir -2.73 3.93 -2.94; Ir 4.07 1.28 4.19; Ir -4.08 1.28 4.19; Ir 1.36 -5.27 2.49; Ir -1.36 -5.27 2.49; Ir -5.44 -2.46 -1.05; Ir -5.44 -0.50 2.63; Ir 2.72 -4.99 -2.20; Ir -2.72 -4.99 -2.20; Ir -4.08 -3.05 -3.36; Ir 1.36 0.81 -5.94; Ir -1.36 0.81 -5.94; Ir 4.08 4.71 -0.81; Ir 1.36 3.33 -5.20; Ir -1.36 3.33 -5.20; Ir 0.00 0.61 6.43; Ir 0.00 3.14 5.70; Ir 4.08 -1.29 4.98; Ir -4.08 -1.29 4.98; Ir 4.07 3.81 3.52; Ir 5.44 1.40 -3.69; Ir 0.00 -3.74 -5.64; Ir 5.44 4.04 1.31; Ir 2.72 0.61 6.43; Ir -2.72 0.61 6.43; Ir 2.72 3.14 5.70; Ir -2.72 3.14 5.70; Ir -4.08 -5.26 2.50; Ir -5.44 -4.69 0.35; Ir -5.44 -1.13 -4.64; Ir 1.36 -1.80 -6.88; Ir -1.36 -1.80 -6.88; Ir 1.36 -3.86 5.98; Ir -1.36 -3.86 5.98; Ir 4.08 0.81 -5.95; Ir -4.08 0.81 -5.94; Ir -5.44 -3.20 3.65; Ir 2.72 -3.74 -5.65; Ir -2.72 -3.74 -5.65; Ir 1.36 -5.68 -4.38; Ir -1.37 -5.68 -4.38; Ir 5.44 3.91 -2.92; Ir 4.08 3.33 -5.21; Ir 0.00 5.75 4.76; Ir 0.00 -1.92 7.26; Ir -5.44 -5.00 -2.20; Ir 0.00 2.68 -7.45; Ir 2.72 5.75 4.76; Ir -2.72 5.75 4.76; Ir 2.72 -1.92 7.26; Ir -2.72 -1.92 7.26; Ir 0.00 0.13 -8.11; Ir -6.80 -3.05 -3.36; Ir 4.08 -1.80 -6.88; Ir -4.08 -1.80 -6.88; Ir -4.08 -3.86 5.99; Ir -4.08 -5.68 -4.38; Ir 6.79 4.71 -0.81; Ir 2.72 2.68 -7.45; Ir -2.72 2.68 -7.45; Ir 5.44 0.61 6.43; Ir 1.36 2.54 7.94; Ir -1.36 2.54 7.94; Ir 0.00 5.24 -6.65; Ir 5.44 3.14 5.70; Ir 6.80 3.81 3.52; Ir 2.72 0.13 -8.11; Ir -2.72 0.13 -8.11; Ir -5.44 -3.74 -5.65; Ir 1.36 5.07 7.01; Ir -1.36 5.07 7.01; Ir 1.36 0.02 8.70; Ir -1.36 0.02 8.70; Ir 2.72 5.23 -6.66; Ir -2.72 5.23 -6.66; Ir -6.80 -5.26 2.50; Ir 1.36 -4.38 -7.96; Ir -1.36 -4.38 -7.96; Ir 6.80 3.33 -5.21; Ir 5.44 5.74 4.76; Ir -5.44 -1.92 7.26; Ir 4.08 2.54 7.94; Ir -4.08 2.54 7.94; Ir 0.00 -2.33 -9.14; Ir 0.00 -4.54 8.28; Ir 4.08 5.07 7.01; Ir 5.44 2.69 -7.45; Ir 4.08 0.02 8.70; Ir -4.08 0.02 8.70; Ir 5.44 0.13 -8.12; Ir 2.72 -2.33 -9.14; Ir -2.72 -2.33 -9.14; Ir 2.72 -4.54 8.28; Ir -2.72 -4.54 8.28; Ir -6.80 -3.86 5.99; Ir -6.80 -5.68 -4.38; Ir 1.36 -2.61 9.44; Ir -1.36 -2.61 9.44; Ir -4.08 -4.38 -7.96; Ir 5.44 5.24 -6.66; Ir 1.36 4.47 -9.05; Ir -1.36 4.47 -9.05; Ir 0.00 2.20 -10.06; Ir 0.00 4.47 9.32; Ir 0.00 1.88 10.24; Ir 1.36 -0.11 -10.33; Ir -1.36 -0.11 -10.33; Ir 4.08 -2.61 9.44; Ir -4.08 -2.61 9.44; Ir 2.72 2.20 -10.06; Ir -2.72 2.20 -10.06; Ir 2.72 4.47 9.32; Ir -2.72 4.47 9.32; Ir 2.72 1.87 10.24; Ir -2.72 1.87 10.24; Ir 0.00 -0.76 10.82; Ir -5.44 -2.33 -9.14; Ir 4.08 4.47 -9.05; Ir -5.44 -4.54 8.28; Ir 6.79 5.07 7.01; Ir 4.08 -0.11 -10.33; Ir -4.08 -0.11 -10.33; Ir 2.72 -0.76 10.82; Ir -2.72 -0.76 10.82; Ir -6.80 -4.38 -7.96; Ir 0.00 -4.99 -10.27; Ir 5.44 2.20 -10.06; Ir 5.43 4.47 9.32; Ir 1.36 -2.87 -11.30; Ir -1.36 -2.87 -11.30; Ir 2.72 -4.99 -10.27; Ir -2.72 -4.99 -10.27; Ir 5.44 1.87 10.25; Ir 1.36 -5.16 10.64; Ir -1.36 -5.16 10.64; Ir -5.44 -0.76 10.82; Ir 6.79 4.47 -9.05; Ir 1.36 3.80 11.57; Ir -1.36 3.80 11.57; Ir 4.08 -2.87 -11.30; Ir -4.08 -2.87 -11.30; Ir -4.08 -5.16 10.64; Ir -5.44 -4.99 -10.27; Ir 4.08 3.80 11.57; Ir -6.80 -5.16 10.64; Ir 6.79 3.80 11.57"}, "run_times": ["relaxations with the learned potential PET-MAD, which propose the guest's sites, 3 runs (108 to 200 atoms): 116 to 524 s each on 16 vCPUs (AMD EPYC).", "r²SCAN relaxation, 4 runs (108 to 109 atoms): 135 to 540 s each on 8 vCPUs (AMD EPYC, Intel Xeon).", "r²SCAN single point, with a search for lower electronic states, in the DFT code, 2 runs (108 atoms): 302 to 550 s each on 16 vCPUs (AMD EPYC).", "PBEsol stresses of the perfect crystal, for its lattice, in the DFT code (1 atoms): 5 s on 16 vCPUs (AMD EPYC).", "PBEsol single point, with a search for lower electronic states, in the DFT code, 2 runs (108 atoms): 139 to 237 s each on 8 vCPUs (AMD EPYC).", "RPBE stresses of the perfect crystal, for its lattice, in the DFT code (1 atoms): 5 s on 16 vCPUs (AMD EPYC).", "RPBE single point, with a search for lower electronic states, in the DFT code, 2 runs (108 atoms): 145 to 235 s each on 8 vCPUs (AMD EPYC).", "r²SCAN relaxation, 2 runs (200 atoms): 14 to 30 s each on one H200.", "r²SCAN relaxation, 8 runs (200 atoms): 434 to 1,812 s each on 16 vCPUs (AMD EPYC, Intel Xeon).", "r²SCAN single point, with a search for lower electronic states, in the DFT code, 2 runs (200 atoms): 70 to 125 s each on one H200.", "r²SCAN single point, with a search for lower electronic states, in the DFT code, 7 runs (200 atoms): 1,011 to 3,421 s each on 32 vCPUs (AMD EPYC, Intel Xeon).", "PBEsol single point, with a search for lower electronic states, in the DFT code, 3 runs (200 atoms): 42 s each on one H100.", "PBEsol single point, with a search for lower electronic states, in the DFT code, 2 runs (200 atoms): 32 to 39 s each on one H200.", "RPBE single point, with a search for lower electronic states, in the DFT code, 3 runs (200 atoms): 36 to 50 s each on one H100.", "RPBE single point, with a search for lower electronic states, in the DFT code, 2 runs (200 atoms): 35 to 47 s each on one H200.", "r²SCAN relaxation, 4 runs (200 atoms): 533 to 692 s each on 32 vCPUs (Intel Xeon 6975P-C).", "r²SCAN relaxation (200 atoms): 28 s on one H100.", "r²SCAN single point, with a search for lower electronic states, in the DFT code, 2 runs (200 atoms): 155 to 161 s each on one H100."]}